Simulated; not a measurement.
{"material": "P-3m1 Sc₂C(0001) on I-42d AgGaSe₂(101)", "family": "metals on semiconductors and insulators", "design": {"substrate": "AgGaSe2", "film": "Sc2C", "fit": 1}, "method": "One abrupt interface between two stoichiometric slabs in vacuum, at 0 K, with the film strained to the substrate. Indices are on the axes of each space group's standard setting. Each crystal was relaxed beforehand in r²SCAN+rVV10 in VASP. The learned potential PET-MAD ranked its faces and endings, and with D3 chose the arrangement, and but for magnetic metals and some other magnets set the film's thinning and inner displacements and each slab's far face, which DFT holds as they are. r²SCAN+rVV10 in our DFT code (PAW, 480 eV, dipole correction) relaxed up to 6 Å on each side of the interface, and the same atoms of each slab alone, for up to three pairs of endings. The values are those of the pair with the highest work of separation less the cost of its two cuts, which is the potential's less what the bare slabs gain in DFT. Band edges are those of the unstrained bulk crystals in HSE06, plus any spin–orbit shift from r²SCAN in VASP, lined up by the atoms' potentials in each slab's middle, and followed to the interface along any field there.", "check_against_measurements": {"summary": "The barriers were compared with published measurements on 249 pairs, whatever face was measured and with a pair's two barriers related by its measured gap, and were 0.45 eV off for electrons and 0.53 for holes (root mean square), with the largest misses on wide gaps. Their differences between two substrates under one metal beat predicting none, though for electrons only narrowly without the gaps of over 5 eV, but those between two metals on one substrate didn't: they were 0.44 eV off against 0.38, though 70% of those measured at 0.2 eV or more had the right sign. The works were compared with those of 62 pairs, mostly from liquid drops on ceramics or glass and then raised by 28% (the median by which the solid metals' calculated surface energies exceed their liquids' measured surface tensions), and were 0.76 J/m² too high on average, most of all on nitrides, SiC and diamond, and their differences were worse than predicting none (1.04 against 0.54 J/m²). The dipole is unchecked. Where two metals' barriers were calculated to differ by 0.65 eV or more, the measured difference was typically a third of that, so a ranking of metals is the calculation's, and may not hold in real contacts. The 25 electron barriers that were calculated at 0.6 eV or less, with 1.5 eV or more for holes, were 0.5 eV too low on average. About a fifth of the library was added after this comparison: most of its magnets, ordered alloys and semimetals, every crystal of over 24 atoms, and those with Pr, Nd or a noble gas. Eleven electron barriers with those metals, seven of them Cr's, were then 0.77 eV off, or 0.43 without Cr on BN, which was 2.2 eV too low. Three more were stopped unfinished.", "properties": {"electron barrier": {"bar": "missed, with an error in a change of substrate of 0.63 eV, against a bar of 0.40 and 1.31 for predicting no change", "least_change_taken_as_resolved": "0.65 eV"}, "hole barrier": {"bar": "missed, with an error in a change of substrate of 0.80 eV, against a bar of 0.40 and 1.71 for predicting no change", "least_change_taken_as_resolved": "0.8 eV"}}, "failed": {"a barrier's change between two metals on one substrate": "an error of 0.44 eV, against a bar of 0.40 and 0.38 for predicting no change", "work of separation": "an error in a change of 1.04 J/m², against a bar of 0.45 and 0.54 for predicting no change"}}, "known_limit": "Against measurements of liquid metals on crystals with a gap, this method's works of separation did worse than predicting no change. They are those of ideal, clean faces, and can be many times the measured ones, above all on diamond, SiC and nitrides. Our DFT code often warns that a k-mesh, which is shifted off Γ, lacks the crystal's symmetry. For 107 bulk crystals with that warning, the HSE06 gaps were within 0.1 eV of VASP's. Its effect on the slabs is untested.", "warnings": ["Nothing tests how far the two crystals would react in time, or whether this interface could be grown. Other faces, endings or oxygen contents can give very different values."], "caution": "Some of these results are doubtful; see the notes after them.", "substrate": {"formula": "AgGaSe2", "space_group": "I-42d", "lattice_lengths_A": [5.982, 5.982, 10.955], "face": "(101)", "cells_in_the_ending": 1, "outer_planes_before_relaxing": "Se, Ga at 0.5 Å, Se at 1.2 Å, Ga at 1.8 Å", "on_the_relaxed_bare_face": "each element's outermost atom lies at a depth of 0.0 Å for Se, 1.1 Å for Ga and 3.0 Å for Ag", "hse06_gap_eV": 1.39, "r2scan_rvv10_gap_without_spin_orbit_coupling_eV": 0.83, "spin_orbit_coupling_included": true, "bare_ionisation_energy_eV": 5.99, "bare_electron_affinity_eV": 4.6}, "film": {"formula": "Sc2C", "space_group": "P-3m1", "lattice_lengths_A": [3.322, 3.322, 5.645], "face": "(0001)", "cells_in_the_ending": 1, "outer_planes_before_relaxing": "Sc, C at 1.2 Å, Sc at 2.5 Å", "on_the_relaxed_bare_face": "each element's outermost atom lies at a depth of 0.0 Å for Sc and 1.0 Å for C", "note": "The lattice lengths are the unstrained crystal's, and the bare levels the strained film's.", "bare_work_function_eV": 4.03}, "fit": "11 cells of Sc₂C(0001) on 3 of AgGaSe₂(101), with [1-100] along [010], in 112.0 Å² and 219 atoms; the film is strained by +4.0% and +2.5% in the plane and −0.5% along its normal", "values": {"electron_barrier_eV": -0.13, "hole_barrier_eV": 1.52, "work_of_separation_J_per_m2": 2.37, "shortest_distance_across_A": 2.66, "interface_dipole_eV": -0.43}, "standard_errors": {"electron_barrier_eV": 0.2, "hole_barrier_eV": 0.2, "interface_dipole_eV": 0.2}, "definitions": {"electron_barrier_eV": "The substrate's conduction edge less the Fermi level.", "hole_barrier_eV": "The Fermi level less the substrate's valence edge.", "work_of_separation_J_per_m2": "The energy to part the interface into two relaxed slabs, with the film still strained.", "shortest_distance_across_A": "The shortest distance between an atom of the substrate and one of the film.", "interface_dipole_eV": "How far joining raises the film's levels against the substrate's, from where a common vacuum level puts them.", "standard_errors": "Rough allowances for tied endings, a field in a slab, charge in r²SCAN's bands or a semimetal's gap on the k-mesh. They aren't statistical, and leave out the method's own error."}, "search": ["the learned potential PET-MAD, with D3's dispersion, relaxed 32 placings of 2 pairs of endings, and has a work of separation of 2.50 J/m² for this one", "AgGaSe₂ ends, before relaxing and in one cell of its face, in Se, Ga at 0.5 Å, Se at 1.2 Å, Ga at 1.8 Å", "Sc₂C ends, before relaxing and in one cell of its face, in Sc, C at 1.2 Å, Sc at 2.5 Å"], "other_endings": ["in the same DFT with AgGaSe₂ ending in Ag, Se at 0.7 Å, Ag at 1.3 Å, Se at 2.1 Å, which ranks 0.09 J/m² behind: electron barrier −0.14 eV, hole barrier 1.53 eV, dipole −0.22 eV and work of separation 2.29 J/m², with a bare ionisation energy of 5.78 eV for AgGaSe₂ and Sc–Se nearest across (its joined cell's furthest atom, of Sc, moved 2.05 Å; less sure, for charge in r²SCAN's own bands, a negative barrier, a rearranged joined cell and the start of a reaction or of mixing)"], "bonding": "shortest distance across 2.66 Å (Sc–Se, the film's atom first); contacts within 1.17 times their covalent radii and 0.7 Å of both atoms' shortest: Sc–Se 14.3 per nm² at 2.66–3.13 Å, Sc–Ga 8.0 per nm² at 2.77–3.34 Å", "structure": {"cell_A": [[5.982, 0.0, 0.0], [-2.991, 18.722, 0.0], [0.0, 0.0, 53.76]], "symbols": "Ag Se Ag Se Ga Se Ga Se Ag Se Ag Se Ga Se Ga Se Ag Se Ag Se Ga Se Ga Se Ag Se Ag Se Ga Se Ga Se Ag Se Ag Se Ga Se Ga Se Ag Se Ag Se Ga Se Ga Se Ag Se Ag Se Ga Se Ga Se Ag Se Ag Se Ga Se Ga Se Ag Se Ag Se Ga Se Ga Se Ag Se Ag Se Ga Se Ga Se Ag Se Ag Se Ga Se Ga Se Ag Se Ag Se Ga Se Ga Se Ag Se Ag Se Ga Se Ga Se Ag Se Ag Se Ga Se Ga Se Ag Se Ag Se Ga Se Ga Se Sc C Sc Sc C Sc Sc C Sc Sc C Sc Sc C Sc Sc C Sc Sc C Sc Sc C Sc Sc C Sc Sc C Sc Sc C Sc Sc C Sc Sc C Sc Sc C Sc Sc C Sc Sc C Sc Sc C Sc Sc C Sc Sc C Sc Sc C Sc Sc C Sc Sc C Sc Sc C Sc Sc C Sc Sc C Sc Sc C Sc Sc C Sc Sc C Sc Sc C Sc Sc C Sc Sc C Sc Sc C Sc Sc C Sc", "substrate_atoms": 120, "positions_from_the_learned_potential_A": [[2.8, 17.44, 7.49], [3.88, 12.64, 6.95], [-0.31, 13.95, 8.28], [-1.36, 16.36, 8.77], [0.08, 18.34, 9.11], [1.71, 13.97, 9.88], [3.0, 15.93, 10.52], [1.49, 17.74, 11.01], [-0.0, 13.5, 11.83], [-1.68, 15.42, 12.48], [-0.0, 17.33, 13.14], [1.5, 13.1, 13.96], [2.99, 14.93, 14.45], [1.68, 16.85, 15.11], [-0.0, 12.53, 15.77], [-1.5, 14.36, 16.26], [-0.0, 16.36, 17.08], [-1.68, 18.28, 17.73], [2.99, 13.96, 18.39], [1.5, 15.97, 19.21], [2.99, 17.8, 19.7], [-1.31, 13.47, 20.36], [-0.0, 15.39, 21.02], [-1.5, 17.22, 21.51], [2.99, 12.99, 22.33], [1.31, 14.91, 22.98], [2.99, 16.83, 23.64], [-1.5, 12.59, 24.46], [-0.0, 14.42, 24.95], [-1.31, 16.34, 25.61], [-0.0, 18.26, 26.27], [1.5, 13.85, 26.76], [2.73, 16.05, 27.37], [1.38, 18.04, 28.27], [0.53, 13.34, 29.23], [-1.26, 15.32, 29.08], [0.1, 17.05, 30.02], [1.93, 12.51, 31.31], [-1.34, 14.32, 31.22], [1.77, 16.05, 31.51], [2.8, 4.95, 7.49], [3.88, 0.16, 6.95], [5.67, 1.47, 8.28], [4.62, 3.88, 8.77], [0.08, 5.86, 9.11], [1.71, 1.49, 9.88], [3.0, 3.44, 10.52], [1.49, 5.26, 11.01], [-0.0, 1.02, 11.83], [4.3, 2.93, 12.48], [-0.0, 4.85, 13.14], [1.5, 0.62, 13.96], [2.99, 2.45, 14.45], [1.68, 4.37, 15.11], [-0.0, 0.05, 15.77], [4.49, 1.88, 16.26], [-0.0, 3.88, 17.08], [4.3, 5.8, 17.73], [2.99, 1.48, 18.39], [1.5, 3.49, 19.21], [2.99, 5.32, 19.7], [4.67, 0.99, 20.36], [-0.0, 2.91, 21.02], [4.49, 4.74, 21.51], [2.99, 0.51, 22.33], [1.31, 2.43, 22.98], [2.99, 4.34, 23.64], [4.49, 0.11, 24.46], [-0.0, 1.94, 24.95], [4.67, 3.86, 25.61], [-0.0, 5.78, 26.27], [1.5, 1.37, 26.76], [2.68, 3.6, 27.32], [1.22, 5.51, 28.35], [0.36, 1.03, 29.23], [4.39, 2.92, 29.29], [-0.28, 4.76, 30.08], [-1.28, 18.61, 31.26], [4.19, 1.86, 31.43], [1.13, 3.71, 31.72], [-0.19, 11.19, 7.49], [0.89, 6.4, 6.95], [2.68, 7.71, 8.28], [1.63, 10.12, 8.77], [3.07, 12.1, 9.11], [4.7, 7.73, 9.88], [0.01, 9.68, 10.52], [-1.5, 11.5, 11.01], [2.99, 7.26, 11.83], [1.31, 9.18, 12.48], [2.99, 11.09, 13.14], [4.49, 6.86, 13.96], [-0.0, 8.69, 14.45], [-1.31, 10.61, 15.11], [2.99, 6.29, 15.77], [1.5, 8.12, 16.26], [2.99, 10.12, 17.08], [1.31, 12.04, 17.73], [-0.0, 7.72, 18.39], [-1.5, 9.73, 19.21], [-0.0, 11.56, 19.7], [1.68, 7.23, 20.36], [2.99, 9.15, 21.02], [1.5, 10.98, 21.51], [-0.0, 6.75, 22.33], [4.3, 8.67, 22.98], [-0.0, 10.59, 23.64], [1.5, 6.35, 24.46], [2.99, 8.18, 24.95], [1.68, 10.1, 25.61], [2.99, 12.02, 26.27], [4.49, 7.61, 26.76], [-0.27, 9.8, 27.33], [-1.57, 11.83, 28.2], [3.32, 7.05, 29.1], [1.74, 9.21, 29.07], [3.16, 10.89, 29.97], [4.67, 6.67, 31.34], [1.52, 8.41, 31.27], [-1.04, 10.4, 31.53], [4.86, 3.82, 46.81], [3.86, 2.12, 45.7], [-0.12, 2.12, 44.45], [4.84, 3.85, 41.44], [3.85, 2.15, 40.23], [-0.14, 2.15, 39.02], [4.87, 3.87, 36.06], [3.87, 2.16, 34.9], [-0.11, 2.2, 33.69], [-1.12, 7.22, 46.81], [3.86, 5.52, 45.7], [-0.12, 5.52, 44.45], [-1.14, 7.26, 41.44], [3.85, 5.55, 40.23], [-0.14, 5.55, 39.02], [-1.11, 7.25, 35.93], [3.88, 5.53, 34.76], [-0.1, 5.47, 33.58], [1.87, 5.52, 46.81], [0.87, 3.82, 45.7], [2.87, 3.82, 44.45], [1.85, 5.55, 41.44], [0.86, 3.85, 40.23], [2.86, 3.85, 39.02], [1.87, 5.58, 36.0], [0.88, 3.85, 34.95], [2.87, 3.82, 33.72], [-1.12, 10.63, 46.81], [3.86, 8.92, 45.7], [-0.12, 8.92, 44.45], [-1.14, 10.66, 41.44], [3.85, 8.95, 40.23], [-0.14, 8.95, 39.02], [-1.12, 10.66, 35.82], [3.85, 8.91, 34.67], [-0.16, 8.86, 33.5], [1.87, 8.93, 46.81], [0.87, 7.22, 45.7], [2.87, 7.22, 44.45], [1.85, 8.96, 41.44], [0.86, 7.25, 40.23], [2.86, 7.25, 39.02], [1.87, 8.96, 35.85], [0.88, 7.19, 34.68], [2.9, 7.18, 33.54], [-1.12, 14.03, 46.81], [3.86, 12.33, 45.7], [-0.12, 12.33, 44.45], [-1.14, 14.06, 41.44], [3.85, 12.36, 40.23], [-0.14, 12.36, 39.02], [-1.13, 14.05, 35.79], [3.86, 12.35, 34.58], [-0.12, 12.31, 33.36], [1.87, 12.33, 46.81], [0.87, 10.63, 45.7], [2.87, 10.63, 44.45], [1.85, 12.36, 41.44], [0.86, 10.66, 40.23], [2.86, 10.66, 39.02], [1.86, 12.36, 35.79], [0.87, 10.64, 34.6], [2.9, 10.65, 33.41], [-1.12, 17.44, 46.81], [-2.12, 15.73, 45.7], [-0.12, 15.73, 44.45], [-1.14, 17.47, 41.44], [-2.13, 15.76, 40.23], [-0.14, 15.76, 39.02], [-1.12, 17.45, 35.9], [-2.12, 15.81, 34.61], [-0.07, 15.82, 33.49], [1.87, 15.73, 46.81], [0.87, 14.03, 45.7], [2.87, 14.03, 44.45], [1.85, 15.77, 41.44], [0.86, 14.06, 40.23], [2.86, 14.06, 39.02], [1.89, 15.77, 35.85], [0.87, 14.07, 34.6], [2.83, 14.1, 33.41], [1.87, 2.12, 46.81], [0.87, 0.41, 45.7], [2.87, 0.41, 44.45], [1.85, 2.15, 41.44], [0.86, 0.44, 40.23], [2.86, 0.44, 39.02], [1.87, 2.12, 36.05], [0.9, 0.47, 34.75], [2.91, 0.52, 33.62], [4.86, 0.41, 46.81], [0.87, 17.43, 45.7], [2.87, 17.43, 44.45], [4.84, 0.45, 41.44], [0.86, 17.46, 40.23], [2.86, 17.46, 39.02], [4.89, 0.41, 35.98], [0.89, 17.5, 34.69], [2.9, 17.55, 33.45]], "relaxed_positions_A": [[2.8, 17.44, 7.49], [3.88, 12.64, 6.95], [-0.31, 13.95, 8.28], [-1.36, 16.36, 8.77], [0.08, 18.34, 9.11], [1.71, 13.97, 9.88], [3.0, 15.93, 10.52], [1.49, 17.74, 11.01], [0.0, 13.5, 11.83], [-1.68, 15.42, 12.48], [0.0, 17.33, 13.14], [1.5, 13.1, 13.96], [2.99, 14.93, 14.45], [1.68, 16.85, 15.11], [0.0, 12.53, 15.77], [-1.5, 14.36, 16.26], [0.0, 16.36, 17.08], [-1.68, 18.28, 17.73], [2.99, 13.96, 18.39], [1.5, 15.97, 19.21], [2.99, 17.8, 19.7], [-1.31, 13.47, 20.36], [0.0, 15.39, 21.02], [-1.5, 17.22, 21.51], [2.99, 12.99, 22.33], [1.31, 14.91, 22.98], [2.99, 16.83, 23.64], [-1.5, 12.59, 24.46], [0.0, 14.42, 24.95], [-1.31, 16.34, 25.61], [0.0, 18.26, 26.27], [1.5, 13.85, 26.76], [2.75, 16.02, 27.44], [1.38, 18.03, 28.24], [0.54, 13.35, 29.26], [-1.27, 15.31, 29.15], [0.1, 17.06, 30.04], [2.0, 12.56, 31.29], [-1.35, 14.22, 31.27], [1.75, 16.06, 31.51], [2.8, 4.95, 7.49], [3.88, 0.16, 6.95], [5.67, 1.47, 8.28], [4.62, 3.88, 8.77], [0.08, 5.86, 9.11], [1.71, 1.49, 9.88], [3.0, 3.44, 10.52], [1.49, 5.26, 11.01], [0.0, 1.02, 11.83], [4.3, 2.93, 12.48], [0.0, 4.85, 13.14], [1.5, 0.62, 13.96], [2.99, 2.45, 14.45], [1.68, 4.37, 15.11], [0.0, 0.05, 15.77], [4.49, 1.88, 16.26], [0.0, 3.88, 17.08], [4.3, 5.8, 17.73], [2.99, 1.48, 18.39], [1.5, 3.49, 19.21], [2.99, 5.32, 19.7], [4.67, 0.99, 20.36], [0.0, 2.91, 21.02], [4.49, 4.74, 21.51], [2.99, 0.51, 22.33], [1.31, 2.43, 22.98], [2.99, 4.34, 23.64], [4.49, 0.11, 24.46], [0.0, 1.94, 24.95], [4.67, 3.86, 25.61], [0.0, 5.78, 26.27], [1.5, 1.37, 26.76], [2.66, 3.62, 27.39], [1.18, 5.52, 28.35], [0.36, 1.05, 29.23], [4.37, 2.88, 29.3], [-0.36, 4.75, 30.08], [-1.24, 18.7, 31.23], [4.14, 1.85, 31.48], [1.09, 3.71, 31.7], [-0.19, 11.19, 7.49], [0.89, 6.4, 6.95], [2.68, 7.71, 8.28], [1.63, 10.12, 8.77], [3.07, 12.1, 9.11], [4.7, 7.73, 9.88], [0.01, 9.68, 10.52], [-1.5, 11.5, 11.01], [2.99, 7.26, 11.83], [1.31, 9.18, 12.48], [2.99, 11.09, 13.14], [4.49, 6.86, 13.96], [0.0, 8.69, 14.45], [-1.31, 10.61, 15.11], [2.99, 6.29, 15.77], [1.5, 8.12, 16.26], [2.99, 10.12, 17.08], [1.31, 12.04, 17.73], [0.0, 7.72, 18.39], [-1.5, 9.73, 19.21], [0.0, 11.56, 19.7], [1.68, 7.23, 20.36], [2.99, 9.15, 21.02], [1.5, 10.98, 21.51], [0.0, 6.75, 22.33], [4.3, 8.67, 22.98], [0.0, 10.59, 23.64], [1.5, 6.35, 24.46], [2.99, 8.18, 24.95], [1.68, 10.1, 25.61], [2.99, 12.02, 26.27], [4.49, 7.61, 26.76], [-0.25, 9.78, 27.4], [-1.57, 11.83, 28.19], [3.33, 7.04, 29.08], [1.75, 9.19, 29.12], [3.18, 10.86, 30.01], [4.59, 6.63, 31.34], [1.51, 8.43, 31.35], [-0.98, 10.4, 31.52], [4.96, 3.83, 46.91], [3.96, 2.12, 45.8], [-0.02, 2.12, 44.54], [4.94, 3.86, 41.54], [3.95, 2.15, 40.32], [-0.04, 2.15, 39.12], [4.87, 3.88, 36.05], [3.86, 2.17, 34.91], [-0.14, 2.2, 33.68], [-1.02, 7.23, 46.91], [3.96, 5.53, 45.8], [-0.02, 5.53, 44.54], [-1.04, 7.26, 41.54], [3.95, 5.56, 40.32], [-0.04, 5.56, 39.12], [-1.11, 7.26, 35.95], [3.87, 5.54, 34.76], [-0.1, 5.49, 33.58], [1.97, 5.53, 46.91], [0.97, 3.82, 45.8], [2.97, 3.83, 44.54], [1.95, 5.56, 41.54], [0.96, 3.86, 40.32], [2.95, 3.86, 39.12], [1.87, 5.58, 36.01], [0.88, 3.85, 34.92], [2.87, 3.83, 33.69], [-1.02, 10.63, 46.91], [3.96, 8.93, 45.8], [-0.02, 8.93, 44.54], [-1.04, 10.67, 41.54], [3.95, 8.96, 40.32], [-0.04, 8.96, 39.12], [-1.1, 10.67, 35.86], [3.86, 8.93, 34.69], [-0.13, 8.88, 33.54], [1.97, 8.93, 46.91], [0.97, 7.23, 45.8], [2.97, 7.23, 44.54], [1.95, 8.96, 41.54], [0.96, 7.26, 40.32], [2.95, 7.26, 39.12], [1.88, 8.98, 35.88], [0.88, 7.21, 34.73], [2.89, 7.21, 33.56], [-1.02, 14.04, 46.91], [3.96, 12.33, 45.8], [-0.02, 12.34, 44.54], [-1.04, 14.07, 41.54], [3.95, 12.37, 40.32], [-0.04, 12.37, 39.12], [-1.11, 14.05, 35.83], [3.88, 12.36, 34.61], [-0.09, 12.31, 33.39], [1.97, 12.34, 46.91], [0.97, 10.63, 45.8], [2.97, 10.63, 44.54], [1.95, 12.37, 41.54], [0.96, 10.66, 40.32], [2.95, 10.66, 39.12], [1.88, 12.35, 35.83], [0.88, 10.67, 34.64], [2.92, 10.64, 33.43], [-1.02, 17.44, 46.91], [-2.02, 15.74, 45.8], [-0.02, 15.74, 44.54], [-1.04, 17.48, 41.54], [-2.04, 15.77, 40.32], [-0.04, 15.77, 39.12], [-1.12, 17.46, 35.91], [-2.12, 15.81, 34.63], [-0.07, 15.8, 33.52], [1.97, 15.74, 46.91], [0.97, 14.04, 45.8], [2.97, 14.04, 44.54], [1.95, 15.77, 41.54], [0.96, 14.07, 40.32], [2.95, 14.07, 39.12], [1.89, 15.78, 35.88], [0.88, 14.07, 34.63], [2.85, 14.1, 33.46], [1.97, 2.12, 46.91], [0.97, 0.42, 45.8], [2.97, 0.42, 44.54], [1.95, 2.16, 41.54], [0.96, 0.45, 40.32], [2.95, 0.45, 39.12], [1.87, 2.14, 36.05], [0.91, 0.48, 34.75], [2.92, 0.52, 33.64], [4.96, 0.42, 46.91], [0.97, 17.44, 45.8], [2.97, 17.44, 44.54], [4.94, 0.45, 41.54], [0.96, 17.47, 40.32], [2.95, 17.47, 39.12], [4.89, 0.42, 35.98], [0.89, 17.49, 34.72], [2.89, 17.55, 33.47]], "largest_force_eV_per_A": 0.046}, "notes_on_the_results": {"warnings": ["The Fermi level has reached r²SCAN's own conduction band, whose carriers hold it back, so the barriers are less sure. The edges are read just behind the relaxed atoms.", "A negative barrier's size isn't reliable, since the edges were corrected after the charge had settled, and the k-mesh misses the band's extremum. It means that there is little or no barrier, and that the other is about the gap.", "The joined cell has rearranged, moving an atom of Ga in AgGaSe₂ by 1.8 Å, and another search could end elsewhere.", "The crystals have begun to react or mix, and the values include that. These atoms have lost at least half of their shortest bonds to their own crystal, and are bonded to the other: 3 Se of AgGaSe₂ (from Ga to Sc) and 1 Ga of AgGaSe₂ (from Se to Sc)."]}, "run_times": ["structure search with the learned potential PET-MAD and D3 (219 atoms): 315 s on 16 vCPUs (Intel Xeon).", "r²SCAN+rVV10 potentials and edges of a bulk crystal in our DFT code (8 atoms): 7 s on 16 vCPUs (Intel Xeon).", "HSE06 band edges of a bulk crystal in our DFT code (8 atoms): 15 s on 16 vCPUs (AMD EPYC).", "r²SCAN+rVV10 relaxation of a slab in our DFT code, 2 runs (219 atoms): 1,378 to 3,068 s each on 60 vCPUs (AMD EPYC).", "r²SCAN+rVV10 single point of a slab in our DFT code, 2 runs (219 atoms): 464 to 579 s each on 60 vCPUs (AMD EPYC).", "r²SCAN+rVV10 relaxation of a slab in our DFT code, 2 runs (120 atoms): 148 to 215 s each on 16 vCPUs (AMD EPYC).", "r²SCAN+rVV10 single point of a slab in our DFT code, 2 runs (120 atoms): 217 to 304 s each on 16 vCPUs (AMD EPYC).", "r²SCAN+rVV10 relaxation of a slab in our DFT code (99 atoms): 528 s on 16 vCPUs (AMD EPYC).", "r²SCAN+rVV10 single point of a slab in our DFT code (99 atoms): 316 s on 16 vCPUs (AMD EPYC)."]}